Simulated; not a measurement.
{"material": "I4/mmm Ca₂ZnN₂(001) on P6₃mc InN(10-10)", "family": "junctions of semiconductors and insulators", "design": {"substrate": "InN", "film": "Ca2ZnN2", "fit": 1}, "method": "One abrupt interface between two stoichiometric slabs in vacuum, at 0 K, with the film strained to the substrate. Indices are on the axes of each space group's standard setting. Each crystal was relaxed beforehand in r²SCAN+rVV10 in VASP. The learned potential PET-MAD ranked its faces and endings, and with D3 chose the arrangement, and but for magnetic metals and some other magnets set the film's thinning and inner displacements and each slab's far face, which DFT holds as they are. r²SCAN+rVV10 in our DFT code (PAW, 480 eV, dipole correction) relaxed up to 6 Å on each side of the interface, and the same atoms of each slab alone, for up to three pairs of endings. The values are those of the pair with the highest work of separation less the cost of its two cuts, which is the potential's less what the bare slabs gain in DFT. Band edges are those of the unstrained bulk crystals in HSE06, plus any spin–orbit shift from r²SCAN in VASP, lined up by the atoms' potentials in each slab's middle, and followed to the interface along any field there.", "check_against_measurements": {"summary": "The valence offsets were compared with published measurements on 103 pairs, whatever face was measured, and the conduction offsets on 40, many of them derived from measured gaps. They were 0.91 and 0.93 eV off (root mean square). Half of the valence offsets were within 0.38 eV, but 19 missed by over 1 eV, and the worst by 3.9 eV. Sorted afterwards, those with a face that is said to be made neutral by a partly filled plane, or with a warning of a field, did no better than predicting no change, and those with a gap of over 6 eV were about 1.2 eV off. The work and the dipole are unchecked. About a fifth of the library was added after this comparison: most of its magnets, ordered alloys and semimetals, every crystal of over 24 atoms, and those with Pr, Nd or a noble gas.", "properties": {"valence offset": {"bar": "missed, with a mean error in a change of 0.92 eV, against a bar of 0.35 and 1.76 for predicting no change", "least_change_taken_as_resolved": "0.95 eV"}, "conduction offset": {"bar": "missed, with a mean error in a change of 0.70 eV, against a bar of 0.35 and 1.42 for predicting no change", "least_change_taken_as_resolved": "0.95 eV"}}}, "known_limit": "Our DFT code often warns that a k-mesh, which is shifted off Γ, lacks the crystal's symmetry. For 107 bulk crystals with that warning, the HSE06 gaps were within 0.1 eV of VASP's. Its effect on the slabs is untested.", "warnings": ["Nothing tests how far the two crystals would react in time, or whether this interface could be grown. Other faces, endings or oxygen contents can give very different values."], "caution": "Some of these results are doubtful; see the notes after them.", "substrate": {"formula": "InN", "space_group": "P6_3mc", "lattice_lengths_A": [3.54, 3.54, 5.723], "face": "(10-10)", "cells_in_the_ending": 1, "outer_planes_before_relaxing": "InN, InN at 1.0 Å", "on_the_relaxed_bare_face": "each element's outermost atom lies at a depth of 0.0 Å for N and 0.3 Å for In", "hse06_gap_eV": 0.68, "r2scan_rvv10_gap_without_spin_orbit_coupling_eV": 0.04, "spin_orbit_coupling_included": true, "bare_ionisation_energy_eV": 5.9, "bare_electron_affinity_eV": 5.21}, "film": {"formula": "Ca2ZnN2", "space_group": "I4/mmm", "lattice_lengths_A": [3.563, 3.563, 12.53], "face": "(001)", "cells_in_the_ending": 1, "outer_planes_before_relaxing": "CaN, Zn at 2.0 Å", "on_the_relaxed_bare_face": "each element's outermost atom lies at a depth of 0.0 Å for Ca, 0.2 Å for N and 2.1 Å for Zn", "note": "The lattice lengths are the unstrained crystal's, and the bare levels the strained film's.", "hse06_gap_eV": 1.6, "r2scan_rvv10_gap_without_spin_orbit_coupling_eV": 0.94, "spin_orbit_coupling_included": true, "bare_ionisation_energy_eV": 2.26, "bare_electron_affinity_eV": 0.66}, "fit": "5 cells of Ca₂ZnN₂(001) on 3 of InN(10-10), with [010] along [1-210], in 60.8 Å² and 196 atoms; the film is strained by −0.6% and −3.6% in the plane and +0.9% along its normal", "values": {"valence_offset_eV": 0.98, "conduction_offset_eV": 1.89, "work_of_separation_J_per_m2": 1.29, "shortest_distance_across_A": 2.25, "interface_dipole_eV": -2.67, "alignment": "a broken gap (type III), with the lower conduction edge in InN and the higher valence edge in Ca₂ZnN₂"}, "standard_errors": {"valence_offset_eV": 0.2, "conduction_offset_eV": 0.2, "interface_dipole_eV": 0.2}, "definitions": {"valence_offset_eV": "The film's valence edge less the substrate's.", "conduction_offset_eV": "The film's conduction edge less the substrate's.", "work_of_separation_J_per_m2": "The energy to part the interface into two relaxed slabs, with the film still strained.", "shortest_distance_across_A": "The shortest distance between an atom of the substrate and one of the film.", "interface_dipole_eV": "How far joining raises the film's levels against the substrate's, from where a common vacuum level puts them.", "standard_errors": "Rough allowances for tied endings, a field in a slab, charge in r²SCAN's bands or a semimetal's gap on the k-mesh. They aren't statistical, and leave out the method's own error."}, "search": ["the learned potential PET-MAD, with D3's dispersion, relaxed 32 placings, and has a work of separation of 1.20 J/m² for this one", "InN ends, before relaxing and in one cell of its face, in InN, InN at 1.0 Å", "Ca₂ZnN₂ ends, before relaxing and in one cell of its face, in CaN, Zn at 2.0 Å"], "other_endings": [], "bonding": "shortest distance across 2.25 Å (N–In, the film's atom first); contacts within 1.17 times their covalent radii and 0.7 Å of both atoms' shortest: N–In 4.9 per nm² at 2.25–2.35 Å, Ca–N 6.6 per nm² at 2.56–2.80 Å, Ca–In 6.6 per nm² at 2.99–3.39 Å", "structure": {"cell_A": [[3.54, 0.0, 0.0], [0.0, 17.169, 0.0], [0.0, 0.0, 61.44]], "symbols": "In N In N In N In N In N In N In N In N In N In N In N In N In N In N In N In N In N In N In N In N In N In N In N In N In N In N In N In N In N In N In N In N In N In N In N In N In N In N In N In N In N In N In N In N In N In N In N In N Ca N Zn N Ca Ca N Zn N Ca Ca N Zn N Ca Ca N Zn N Ca Ca N Zn N Ca Ca N Zn N Ca Ca N Zn N Ca Ca N Zn N Ca Ca N Zn N Ca Ca N Zn N Ca Ca N Zn N Ca Ca N Zn N Ca Ca N Zn N Ca Ca N Zn N Ca Ca N Zn N Ca Ca N Zn N Ca Ca N Zn N Ca Ca N Zn N Ca Ca N Zn N Ca Ca N Zn N Ca", "substrate_atoms": 96, "positions_from_the_learned_potential_A": [[1.77, 17.0, 7.13], [1.77, 3.54, 6.85], [3.54, 2.88, 7.78], [3.54, 0.72, 7.86], [3.54, 17.16, 9.96], [3.54, 3.56, 9.89], [1.77, 2.89, 10.91], [1.77, 0.71, 10.92], [1.77, 0.01, 12.97], [1.77, 3.57, 12.97], [0.0, 2.87, 13.99], [0.0, 0.7, 13.99], [3.54, 0.01, 16.03], [3.54, 3.57, 16.03], [1.77, 2.87, 17.05], [1.77, 0.7, 17.05], [1.77, 0.01, 19.1], [1.77, 3.57, 19.1], [0.0, 2.87, 20.12], [0.0, 0.7, 20.12], [3.54, 0.01, 22.16], [3.54, 3.57, 22.16], [1.77, 2.87, 23.19], [1.77, 0.7, 23.19], [1.74, 17.13, 25.22], [1.78, 3.56, 25.22], [0.01, 2.79, 26.18], [3.51, 0.64, 26.22], [3.42, 0.22, 28.34], [0.04, 3.54, 28.19], [1.83, 3.14, 29.27], [1.63, 0.96, 29.34], [1.77, 5.55, 7.13], [1.77, 9.26, 6.85], [3.54, 8.6, 7.78], [3.54, 6.45, 7.86], [3.54, 5.71, 9.96], [3.54, 9.28, 9.89], [1.77, 8.61, 10.91], [1.77, 6.44, 10.92], [1.77, 5.73, 12.97], [1.77, 9.29, 12.97], [0.0, 8.6, 13.99], [0.0, 6.43, 13.99], [3.54, 5.73, 16.03], [3.54, 9.29, 16.03], [1.77, 8.6, 17.05], [1.77, 6.43, 17.05], [1.77, 5.73, 19.1], [1.77, 9.29, 19.1], [0.0, 8.6, 20.12], [0.0, 6.43, 20.12], [3.54, 5.73, 22.16], [3.54, 9.29, 22.16], [1.77, 8.6, 23.19], [1.77, 6.43, 23.19], [1.78, 5.71, 25.16], [1.79, 9.32, 25.28], [0.02, 8.63, 26.29], [0.01, 6.49, 26.07], [0.01, 5.65, 27.98], [0.05, 9.1, 28.54], [1.84, 8.11, 29.36], [1.78, 6.01, 29.14], [1.77, 11.27, 7.13], [1.77, 14.98, 6.85], [3.54, 14.33, 7.78], [3.54, 12.17, 7.86], [3.54, 11.44, 9.96], [3.54, 15.0, 9.89], [1.77, 14.33, 10.91], [1.77, 12.16, 10.92], [1.77, 11.46, 12.97], [1.77, 15.01, 12.97], [0.0, 14.32, 13.99], [0.0, 12.15, 13.99], [3.54, 11.46, 16.03], [3.54, 15.01, 16.03], [1.77, 14.32, 17.05], [1.77, 12.15, 17.05], [1.77, 11.46, 19.1], [1.77, 15.01, 19.1], [0.0, 14.32, 20.12], [0.0, 12.15, 20.12], [3.54, 11.46, 22.16], [3.54, 15.01, 22.16], [1.77, 14.32, 23.19], [1.77, 12.15, 23.19], [1.77, 11.5, 25.24], [1.78, 14.96, 25.28], [0.02, 14.33, 26.36], [0.0, 12.14, 26.28], [3.53, 11.33, 28.3], [0.06, 15.16, 28.46], [1.85, 14.21, 29.27], [1.75, 12.1, 29.26], [1.94, 3.96, 54.59], [0.16, 2.24, 54.32], [0.17, 2.24, 52.5], [0.17, 2.24, 50.68], [1.94, 3.96, 50.46], [0.16, 2.24, 48.28], [1.94, 0.52, 48.05], [1.93, 3.96, 46.22], [1.94, 3.96, 44.39], [0.16, 2.24, 44.17], [1.94, 3.96, 41.95], [0.16, 2.24, 41.73], [0.16, 2.24, 39.9], [0.16, 2.24, 38.07], [1.94, 3.96, 37.84], [0.17, 2.24, 35.64], [1.92, 0.53, 35.63], [1.94, 3.81, 33.34], [1.95, 3.76, 31.48], [0.27, 1.82, 31.46], [1.94, 0.53, 54.59], [0.16, 15.98, 54.32], [0.17, 15.98, 52.5], [0.17, 15.97, 50.68], [1.94, 0.52, 50.46], [0.16, 15.98, 48.28], [1.94, 14.26, 48.05], [1.93, 0.52, 46.22], [1.94, 0.52, 44.39], [0.16, 15.98, 44.17], [1.94, 0.52, 41.95], [0.16, 15.98, 41.73], [0.16, 15.98, 39.9], [0.16, 15.98, 38.07], [1.94, 0.52, 37.84], [0.17, 15.96, 35.65], [1.94, 14.26, 35.25], [1.99, 0.43, 33.85], [2.08, 0.3, 32.1], [0.25, 15.98, 31.4], [1.94, 14.26, 54.59], [0.16, 12.54, 54.32], [0.17, 12.54, 52.5], [0.17, 12.54, 50.68], [1.94, 14.26, 50.46], [0.16, 12.54, 48.28], [1.94, 10.82, 48.05], [1.93, 14.26, 46.22], [1.94, 14.26, 44.39], [0.16, 12.54, 44.17], [1.94, 14.26, 41.95], [0.16, 12.54, 41.73], [0.16, 12.54, 39.9], [0.16, 12.54, 38.07], [1.94, 14.26, 37.84], [0.17, 12.56, 35.64], [1.94, 10.84, 35.59], [1.95, 14.28, 33.41], [1.98, 14.25, 31.55], [0.19, 12.38, 31.3], [1.94, 10.83, 54.59], [0.16, 9.11, 54.32], [0.17, 9.11, 52.5], [0.17, 9.11, 50.68], [1.94, 10.82, 50.46], [0.16, 9.11, 48.28], [1.94, 7.39, 48.05], [1.93, 10.82, 46.22], [1.94, 10.82, 44.39], [0.16, 9.11, 44.17], [1.94, 10.82, 41.95], [0.16, 9.11, 41.73], [0.16, 9.11, 39.9], [0.16, 9.11, 38.07], [1.94, 10.82, 37.84], [0.17, 9.11, 35.68], [1.94, 7.38, 35.32], [1.93, 10.85, 33.79], [1.92, 10.81, 32.02], [0.13, 9.25, 31.72], [1.94, 7.39, 54.59], [0.16, 5.68, 54.32], [0.17, 5.68, 52.5], [0.17, 5.67, 50.68], [1.94, 7.39, 50.46], [0.16, 5.67, 48.28], [1.94, 3.96, 48.05], [1.93, 7.39, 46.22], [1.94, 7.39, 44.39], [0.16, 5.67, 44.17], [1.94, 7.39, 41.95], [0.16, 5.67, 41.73], [0.16, 5.67, 39.9], [0.16, 5.67, 38.07], [1.94, 7.39, 37.84], [0.16, 5.65, 35.52], [1.93, 3.95, 35.18], [1.92, 7.46, 33.5], [1.89, 7.5, 31.65], [0.17, 5.63, 31.1]], "relaxed_positions_A": [[1.77, 17.0, 7.13], [1.77, 3.54, 6.85], [3.54, 2.88, 7.78], [3.54, 0.72, 7.86], [3.54, 17.16, 9.96], [3.54, 3.56, 9.89], [1.77, 2.89, 10.91], [1.77, 0.71, 10.92], [1.77, 0.01, 12.97], [1.77, 3.57, 12.97], [0.0, 2.87, 13.99], [0.0, 0.7, 13.99], [3.54, 0.01, 16.03], [3.54, 3.57, 16.03], [1.77, 2.87, 17.05], [1.77, 0.7, 17.05], [1.77, 0.01, 19.1], [1.77, 3.57, 19.1], [0.0, 2.87, 20.12], [0.0, 0.7, 20.12], [3.54, 0.01, 22.16], [3.54, 3.57, 22.16], [1.77, 2.87, 23.19], [1.77, 0.7, 23.19], [1.74, 17.12, 25.22], [1.78, 3.56, 25.23], [0.01, 2.78, 26.19], [3.5, 0.64, 26.22], [3.42, 0.21, 28.34], [0.04, 3.54, 28.19], [1.83, 3.12, 29.28], [1.63, 0.94, 29.33], [1.77, 5.55, 7.13], [1.77, 9.26, 6.85], [3.54, 8.6, 7.78], [3.54, 6.45, 7.86], [3.54, 5.71, 9.96], [3.54, 9.28, 9.89], [1.77, 8.61, 10.91], [1.77, 6.44, 10.92], [1.77, 5.73, 12.97], [1.77, 9.29, 12.97], [0.0, 8.6, 13.99], [0.0, 6.43, 13.99], [3.54, 5.73, 16.03], [3.54, 9.29, 16.03], [1.77, 8.6, 17.05], [1.77, 6.43, 17.05], [1.77, 5.73, 19.1], [1.77, 9.29, 19.1], [0.0, 8.6, 20.12], [0.0, 6.43, 20.12], [3.54, 5.73, 22.16], [3.54, 9.29, 22.16], [1.77, 8.6, 23.19], [1.77, 6.43, 23.19], [1.77, 5.71, 25.16], [1.79, 9.32, 25.28], [0.02, 8.63, 26.3], [0.0, 6.5, 26.07], [0.0, 5.65, 27.98], [0.05, 9.1, 28.54], [1.84, 8.11, 29.36], [1.77, 6.02, 29.13], [1.77, 11.27, 7.13], [1.77, 14.98, 6.85], [3.54, 14.33, 7.78], [3.54, 12.17, 7.86], [3.54, 11.44, 9.96], [3.54, 15.0, 9.89], [1.77, 14.33, 10.91], [1.77, 12.16, 10.92], [1.77, 11.46, 12.97], [1.77, 15.01, 12.97], [0.0, 14.32, 13.99], [0.0, 12.15, 13.99], [3.54, 11.46, 16.03], [3.54, 15.01, 16.03], [1.77, 14.32, 17.05], [1.77, 12.15, 17.05], [1.77, 11.46, 19.1], [1.77, 15.01, 19.1], [0.0, 14.32, 20.12], [0.0, 12.15, 20.12], [3.54, 11.46, 22.16], [3.54, 15.01, 22.16], [1.77, 14.32, 23.19], [1.77, 12.15, 23.19], [1.77, 11.5, 25.24], [1.78, 14.96, 25.28], [0.01, 14.32, 26.36], [-0.0, 12.14, 26.29], [3.51, 11.33, 28.31], [0.06, 15.15, 28.45], [1.85, 14.22, 29.29], [1.74, 12.1, 29.25], [1.94, 3.95, 54.61], [0.17, 2.23, 54.34], [0.17, 2.23, 52.51], [0.17, 2.22, 50.69], [1.94, 3.94, 50.48], [0.17, 2.23, 48.29], [1.94, 0.51, 48.06], [1.94, 3.94, 46.24], [1.94, 3.94, 44.41], [0.17, 2.23, 44.18], [1.94, 3.94, 41.97], [0.17, 2.23, 41.74], [0.17, 2.23, 39.91], [0.17, 2.23, 38.09], [1.94, 3.94, 37.86], [0.17, 2.22, 35.64], [1.93, 0.52, 35.63], [1.94, 3.81, 33.34], [1.95, 3.77, 31.47], [0.26, 1.83, 31.48], [1.94, 0.51, 54.61], [0.17, 15.97, 54.34], [0.17, 15.96, 52.51], [0.17, 15.96, 50.69], [1.94, 0.51, 50.48], [0.17, 15.96, 48.29], [1.94, 14.25, 48.06], [1.94, 0.51, 46.24], [1.94, 0.51, 44.41], [0.17, 15.96, 44.18], [1.94, 0.51, 41.97], [0.17, 15.96, 41.74], [0.17, 15.96, 39.91], [0.17, 15.96, 38.09], [1.94, 0.51, 37.86], [0.17, 15.96, 35.66], [1.94, 14.25, 35.26], [1.98, 0.43, 33.84], [2.06, 0.32, 32.09], [0.24, 15.99, 31.42], [1.94, 14.25, 54.61], [0.17, 12.53, 54.34], [0.17, 12.53, 52.51], [0.17, 12.53, 50.69], [1.94, 14.24, 50.48], [0.17, 12.53, 48.29], [1.94, 10.81, 48.06], [1.94, 14.25, 46.24], [1.94, 14.25, 44.41], [0.17, 12.53, 44.18], [1.94, 14.25, 41.97], [0.17, 12.53, 41.74], [0.17, 12.53, 39.91], [0.17, 12.53, 38.09], [1.94, 14.25, 37.86], [0.17, 12.55, 35.64], [1.94, 10.82, 35.58], [1.95, 14.27, 33.41], [1.98, 14.26, 31.54], [0.21, 12.4, 31.32], [1.94, 10.81, 54.61], [0.17, 9.1, 54.34], [0.17, 9.1, 52.51], [0.17, 9.09, 50.69], [1.94, 10.81, 50.48], [0.17, 9.09, 48.29], [1.94, 7.38, 48.06], [1.94, 10.81, 46.24], [1.94, 10.81, 44.41], [0.17, 9.09, 44.18], [1.94, 10.81, 41.97], [0.17, 9.09, 41.74], [0.17, 9.09, 39.91], [0.17, 9.09, 38.09], [1.94, 10.81, 37.86], [0.17, 9.1, 35.68], [1.94, 7.37, 35.32], [1.94, 10.85, 33.78], [1.94, 10.83, 32.01], [0.14, 9.27, 31.7], [1.94, 7.38, 54.61], [0.17, 5.66, 54.34], [0.17, 5.66, 52.51], [0.17, 5.66, 50.69], [1.94, 7.38, 50.48], [0.17, 5.66, 48.29], [1.94, 3.94, 48.06], [1.94, 7.38, 46.24], [1.94, 7.38, 44.41], [0.17, 5.66, 44.18], [1.94, 7.38, 41.97], [0.17, 5.66, 41.74], [0.17, 5.66, 39.91], [0.17, 5.66, 38.09], [1.94, 7.38, 37.86], [0.17, 5.64, 35.51], [1.94, 3.94, 35.18], [1.93, 7.47, 33.49], [1.92, 7.51, 31.63], [0.18, 5.63, 31.1]], "largest_force_eV_per_A": 0.019}, "notes_on_the_results": {"warnings": ["r²SCAN all but closes InN's gap, so its edges are less sure.", "In the slab of Ca₂ZnN₂, the elements' potentials have shifted from the bulk's by amounts that differ by 0.25 eV, and their mean places its edges.", "Alone, the slab of Ca₂ZnN₂ has states deep in its gap, as a face that isn't fully reconstructed does. Its bare levels, the dipole and the work may therefore be far from a real surface's, and so may the line-up where the crystals hardly bond.", "In r²SCAN's narrower gaps the two crystals' bands overlap, so charge that passes between them may make the offsets too small."]}, "run_times": ["structure search with the learned potential PET-MAD and D3 (196 atoms): 298 s on 16 vCPUs (AMD EPYC).", "r²SCAN+rVV10 potentials and edges of a bulk crystal in our DFT code, 2 runs (4 to 5 atoms): 4 to 7 s each on 16 vCPUs (AMD EPYC, Intel Xeon).", "HSE06 band edges of a bulk crystal in our DFT code, 2 runs (4 to 5 atoms): 6 s each on 16 vCPUs (AMD EPYC).", "r²SCAN+rVV10 relaxation of a slab in our DFT code, 3 runs (96 to 196 atoms): 160 to 592 s each on 16 vCPUs (Intel Xeon).", "r²SCAN+rVV10 single point of a slab in our DFT code, 3 runs (96 to 196 atoms): 101 to 527 s each on 16 vCPUs (AMD EPYC, Intel Xeon)."]}